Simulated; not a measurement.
{"subject": "Segregation of Ge to the Σ3 (112)[1-10] symmetric tilt boundary of Rh (fcc)", "series": ["Guests at the Σ3 (112)[1-10] symmetric tilt boundary of Rh (fcc), in which the guest changes", "Ge at the grain boundaries of Rh (fcc), in which the boundary changes", "Ge at the Σ3 (112)[1-10] symmetric tilt boundary of fcc metals, in which the host changes"], "method": "Plane-wave PAW r²SCAN, at a cutoff of 450 eV, with no spin–orbit coupling, zero-point energy or entropy. The periodic cell has 128 sites and one guest for every 0.71 nm² of the boundary, 8.5 Å from its images. Its size is fixed, and its second boundary, whose atoms are held, is 12.6 Å away. The learned potential PET-MAD proposed forms at the boundary from 20 starts. r²SCAN relaxed 6 of those forms, mostly the likeliest to be lowest. The perfect crystal, in a cell of 108 sites, was searched likewise. The starts had the guest both on sites and in holes, and an atom that it replaces goes to the perfect crystal. A guest beside a vacancy wasn't tried, and a large one may lie lower there. Relaxations ran to 0.015 eV/Å, looser than the program's default, on 5 k-points with a Gaussian smearing of 0.25 eV. Each energy is a single point on 33 k-points, at a smearing of 0.15 eV, with a search for lower electronic states, extrapolated to no smearing. In those the program solves a few k-points and interpolates to the rest, which isn't its default, and the search's trials take a coarser mesh. The other cells' meshes are about as dense. The other methods are such single points on r²SCAN's lowest structures, scaled to their own volume of Rh: PBEsol (360 eV, lengths × 0.9943) and RPBE (360 eV, lengths × 1.0142). Neighbours are an element's atoms up to 1.25 times as far as its nearest. A segregation energy is a form's energy less that of the guest's lowest form in the perfect crystal, so a negative one means that the boundary binds it. Whether the guest would dissolve or precipitate isn't tested.", "known_errors": "In our tests on 14 cases in metals, twice the area moved the lowest segregation energy by 0.04 eV on average (6% of the mean size, and at most 0.20 eV), and the change in the work of separation by 0.05 eV on average (5% of the mean size, and at most 0.39 eV). Harder searches on other potentials found a form over 0.05 eV lower, in the bulk or at the boundary, in none of 40 random cases, and on the faces in 1 of 40.", "lab_check": "This sort missed its lab check, of segregation energies in metals. Differences between guests' enthalpies in one metal were off by 0.43 eV, or 139% of their measured size. The median of three of our higher-energy boundaries stood for a polycrystal. Ours is the lowest site's energy at 0 K, while a measurement is made hot, and averages over many sites.", "clean_boundary": {"method": "r²SCAN", "crystal": "fcc", "sigma": 3, "disorientation_deg": 60.0, "energy_J_m2": 0.969, "excess_volume_A": 0.21, "work_of_separation_J_m2": 4.25, "roomiest_hole_radius_A": 2.03, "roomiest_hole_radius_in_the_bulk_A": 1.9, "repeat_in_coincidence_cells": 1, "found_by": "A search of 2,551 trials on interatomic potentials, ranked by the learned PET-MAD, varied the grains' slide, the boundary's number of atoms and its repeat, at the crystal's composition. r²SCAN relaxed the lowest candidates, and this is the lowest of those that ended soundly, or the simplest that ties with it."}, "in_the_perfect_crystal": [{"form": "in place of Rh", "r²SCAN": {"site_without_the_guest": {"neighbours": "12 Rh at a mean 2.69 Å", "Voronoi_volume_A3": 13.7}, "guest_to_neighbours_A": {"Rh": [2.68, 2.68, 2.68, 2.68, 2.68, 2.68, 2.68, 2.68, 2.68, 2.68, 2.68, 2.69]}, "guest_Voronoi_volume_A3": 13.7, "largest_move_of_the_host_A": 0.01, "guest_Bader_charge_e": 0.46}}], "at_the_boundary": [{"form": "in place of Rh, 1.4 Å from the plane", "such_places_per_nm2": 11.31, "r²SCAN": {"site_without_the_guest": {"neighbours": "11 Rh at a mean 2.65 Å", "Voronoi_volume_A3": 13.8}, "guest_to_neighbours_A": {"Rh": [2.55, 2.55, 2.6, 2.61, 2.63, 2.63, 2.64, 2.67, 2.67, 2.74, 2.74]}, "guest_Voronoi_volume_A3": 13.6, "largest_move_of_the_host_A": 0.06, "guest_Bader_charge_e": 0.46, "segregation_energy_eV": -0.34}}, {"form": "in place of Rh, 0.5 Å from the plane", "such_places_per_nm2": 11.31, "r²SCAN": {"site_without_the_guest": {"neighbours": "10 Rh at a mean 2.65 Å", "Voronoi_volume_A3": 14.6}, "guest_to_neighbours_A": {"Rh": [2.55, 2.55, 2.61, 2.61, 2.63, 2.65, 2.65, 2.72, 2.72, 2.78]}, "guest_Voronoi_volume_A3": 14.5, "largest_move_of_the_host_A": 0.05, "guest_Bader_charge_e": 0.44, "segregation_energy_eV": -0.32}}, {"form": "in place of Rh, 2.0 Å from the plane (the roomiest site)", "such_places_per_nm2": 11.31, "r²SCAN": {"site_without_the_guest": {"neighbours": "11 Rh at a mean 2.70 Å", "Voronoi_volume_A3": 14.8}, "guest_to_neighbours_A": {"Rh": [2.58, 2.68, 2.68, 2.68, 2.68, 2.69, 2.69, 2.72, 2.77, 2.77, 2.86]}, "guest_Voronoi_volume_A3": 14.9, "largest_move_of_the_host_A": 0.03, "guest_Bader_charge_e": 0.41, "segregation_energy_eV": -0.07}}, {"form": "in place of Rh, 3.6 Å from the plane", "such_places_per_nm2": 11.31, "r²SCAN": {"site_without_the_guest": {"neighbours": "12 Rh at a mean 2.69 Å", "Voronoi_volume_A3": 13.7}, "guest_to_neighbours_A": {"Rh": [2.64, 2.64, 2.64, 2.64, 2.65, 2.66, 2.66, 2.72, 2.72, 2.72, 2.72, 2.83]}, "guest_Voronoi_volume_A3": 13.6, "largest_move_of_the_host_A": 0.05, "guest_Bader_charge_e": 0.46, "segregation_energy_eV": -0.03}}, {"form": "in place of Rh, 2.8 Å from the plane (the tightest site)", "such_places_per_nm2": 11.31, "r²SCAN": {"site_without_the_guest": {"neighbours": "12 Rh at a mean 2.68 Å", "Voronoi_volume_A3": 13.6}, "guest_to_neighbours_A": {"Rh": [2.61, 2.64, 2.67, 2.67, 2.67, 2.67, 2.69, 2.69, 2.69, 2.69, 2.72, 2.72]}, "guest_Voronoi_volume_A3": 13.6, "largest_move_of_the_host_A": 0.03, "guest_Bader_charge_e": 0.46, "segregation_energy_eV": 0.07}}, {"form": "interstitial, 0.5 Å from the plane", "such_places_per_nm2": 11.31, "r²SCAN": {"nearest_site_of_the_clean_cell_A": 1.96, "guest_to_neighbours_A": {"Rh": [2.27, 2.29, 2.29, 2.4, 2.4, 2.44, 2.44, 2.73]}, "guest_Voronoi_volume_A3": 11.5, "largest_move_of_the_host_A": 0.31, "guest_Bader_charge_e": 0.62, "segregation_energy_eV": 0.89}}], "lowest_form": {"segregation_energy_eV": {"r²SCAN": -0.34, "PBEsol": -0.35, "RPBE": -0.31}, "agreement": "The methods agree on the sign. In r²SCAN, PBEsol and RPBE the boundary binds the guest. They span 0.04 eV, or 11% of the largest."}, "cohesion": {"method": "The cell is parted at the weakest cut that was found for the clean boundary (others may be as weak) by 13 Å of vacuum, with a dipole correction, and relaxed. The change in the work of separation is the guest's energy on the faces less that in its lowest form at the boundary (Rice and Wang's measure), so a positive one strengthens it and a negative one embrittles it. This is ideal brittle parting, with no plasticity, and it matters only as far as the guest gathers there. r²SCAN relaxed 3 of the potential's forms on the faces.", "lab_check": "This sort passed its lab check, of the sign of a guest's effect on cohesion in metals. Most of those measurements are loose, and the size of the change is unchecked.", "with_the_guest_in_its_lowest_form_on_or_just_under_either_face": {"form": "added, 0.6 Å beyond the outermost plane of a face", "r²SCAN": {"guest_to_neighbours_A": {"Rh": [2.47, 2.47, 2.55, 2.55, 2.58]}, "largest_move_of_the_host_A": 0.15, "guest_Bader_charge_e": 0.33, "change_in_work_function_eV": 0.04, "segregation_energy_eV": -1.36}, "change_in_work_of_separation_eV_per_guest": {"r²SCAN": -1.01, "PBEsol": -1.04, "RPBE": -0.9}, "at_this_coverage": {"r²SCAN": {"J_m2": -0.23, "percent_of_the_clean_work": -5.4}}, "agreement": "The methods agree on the sign. In r²SCAN, PBEsol and RPBE it lowers the work of separation of the boundary. They span 0.14 eV, or 13% of the largest."}, "with_the_guest_left_where_that_cut_finds_it": {"form": "in place of Rh, 0.7 Å beneath the outermost plane of a face, though open to the vacuum", "r²SCAN": {"site_without_the_guest": {"neighbours": "9 Rh at a mean 2.66 Å"}, "guest_to_neighbours_A": {"Rh": [2.57, 2.58, 2.6, 2.6, 2.66, 2.66, 2.72, 2.72, 2.74]}, "largest_move_of_the_host_A": 0.09, "guest_Bader_charge_e": 0.39, "change_in_work_function_eV": -0.07, "segregation_energy_eV": -0.97}, "change_in_work_of_separation_eV_per_guest": {"r²SCAN": -0.62, "PBEsol": -0.65, "RPBE": -0.56}, "at_this_coverage": {"r²SCAN": {"J_m2": -0.14, "percent_of_the_clean_work": -3.3}}, "agreement": "The methods agree on the sign. In r²SCAN, PBEsol and RPBE it lowers the work of this parting, which isn't the easiest. They span 0.09 eV, or 14% of the largest."}}, "structure": {"about": "The lowest form at the boundary, relaxed in r²SCAN, in Å, from the guest outwards. The boundary is normal to z.", "cell": [[5.375, 6.583, 0.0], [-5.375, 6.583, 0.0], [0.0, 0.0, 25.238]], "atoms": "Ge 0.00 0.00 0.00; Rh 1.33 1.12 1.87; Rh -1.33 1.12 1.87; Rh 1.35 -2.07 0.82; Rh -1.35 -2.07 0.82; Rh -1.35 0.02 -2.25; Rh 1.35 0.02 -2.25; Rh 0.00 -2.19 -1.47; Rh -1.34 2.23 -0.61; Rh 1.34 2.23 -0.61; Rh -2.74 0.00 0.00; Rh 2.74 0.00 0.00; Rh 0.00 2.20 -2.97; Rh -2.69 -2.18 -1.46; Rh 2.69 -2.18 -1.46; Rh 1.35 -1.10 3.37; Rh -1.35 -1.10 3.37; Rh 0.00 3.26 2.69; Rh 0.00 -3.30 2.68; Rh 0.00 1.08 4.16; Rh -1.34 -2.18 -3.79; Rh -2.69 2.21 -2.97; Rh 1.34 -2.18 -3.79; Rh -1.34 -4.33 -0.59; Rh 1.34 -4.33 -0.59; Rh 2.69 2.21 -2.97; Rh 0.00 0.01 -4.58; Rh 4.02 1.16 1.90; Rh -4.02 1.16 1.90; Rh 0.00 4.39 -1.45; Rh 4.03 0.02 -2.29; Rh -4.03 0.02 -2.29; Rh 1.34 4.46 0.84; Rh -1.34 4.46 0.84; Rh -2.69 3.28 2.70; Rh 2.70 3.28 2.69; Rh 2.69 1.09 4.18; Rh -2.69 1.09 4.18; Rh 0.00 -4.38 -2.97; Rh -2.69 0.01 -4.60; Rh 2.69 0.01 -4.60; Rh 4.03 -1.08 3.33; Rh -4.03 -1.08 3.33; Rh 0.00 -1.10 5.71; Rh -1.34 2.21 -5.30; Rh 1.34 2.21 -5.30; Rh -1.35 4.40 -3.79; Rh 1.35 4.40 -3.79; Rh 1.35 3.29 4.99; Rh -1.34 3.29 4.99; Rh 1.34 -3.29 5.00; Rh -1.34 -3.29 5.00; Rh -2.69 -1.10 5.70; Rh 2.69 -1.10 5.70; Rh 0.00 -2.18 -6.10; Rh 0.00 -6.57 0.01; Rh -1.34 1.09 6.51; Rh 1.34 1.09 6.51; Rh 0.00 -5.49 4.17; Rh -1.34 -4.37 -5.31; Rh 1.35 -4.37 -5.31; Rh -2.69 -2.19 -6.11; Rh 2.69 -2.19 -6.11; Rh -1.34 0.00 -6.92; Rh 1.34 0.00 -6.92; Rh 0.00 4.40 -6.11; Rh -4.03 1.09 6.50; Rh 4.03 1.09 6.50; Rh 0.00 5.48 5.69; Rh 0.00 2.19 -7.61; Rh -4.03 0.00 -6.92; Rh 4.03 0.00 -6.92; Rh 0.00 3.28 7.30; Rh 0.00 -6.57 -4.59; Rh 0.00 -3.30 7.31; Rh -1.34 -1.10 8.03; Rh 1.35 -1.10 8.03; Rh -2.68 2.19 -7.61; Rh 2.69 2.19 -7.61; Rh -2.68 3.28 7.31; Rh 2.69 3.28 7.31; Rh 0.00 -4.39 -7.61; Rh -1.34 -2.19 -8.44; Rh 1.35 -2.19 -8.44; Rh 0.00 1.10 8.83; Rh -4.03 -1.10 8.03; Rh 4.03 -1.10 8.03; Rh 0.00 -0.02 -9.29; Rh -2.69 1.09 8.83; Rh 2.69 1.09 8.83; Rh -1.34 4.40 -8.44; Rh 1.35 4.40 -8.44; Rh -2.68 -0.02 -9.29; Rh 2.69 -0.02 -9.29; Rh -1.34 2.20 -9.91; Rh 1.35 2.20 -9.91; Rh -1.34 3.28 9.64; Rh 1.35 3.28 9.64; Rh -1.34 -3.30 9.64; Rh 1.35 -3.30 9.64; Rh 0.00 -5.49 8.83; Rh 0.00 -1.11 10.34; Rh -2.69 -1.11 10.34; Rh 2.69 -1.11 10.34; Rh -1.34 -4.38 -9.91; Rh 1.35 -4.38 -9.91; Rh 0.00 -2.25 -10.72; Rh -2.68 -2.25 -10.72; Rh 2.69 -2.25 -10.72; Rh -1.34 1.10 11.16; Rh 1.35 1.10 11.16; Rh 0.00 6.56 -9.29; Rh 0.00 4.33 -10.72; Rh 0.00 5.47 10.34; Rh 0.00 1.04 -11.79; Rh -4.03 1.10 11.16; Rh 4.03 1.10 11.16; Rh -2.68 1.04 -11.79; Rh 2.69 1.04 -11.79; Rh 0.00 3.27 12.01; Rh 0.00 -3.31 12.01; Rh -1.34 -1.09 -12.60; Rh 1.35 -1.09 -12.60; Rh -2.68 3.27 12.01; Rh 2.69 3.27 12.01; Rh 0.00 -5.55 -11.79; Rh -4.03 -1.09 -12.60; Rh 4.03 -1.09 -12.60"}, "run_times": ["relaxations with the learned potential PET-MAD, which propose the guest's sites, 3 runs (108 to 128 atoms): 126 to 154 s each on 16 vCPUs (AMD EPYC, Intel Xeon).", "r²SCAN relaxation, 11 runs (108 to 129 atoms): 100 to 553 s each on 8 vCPUs (AMD EPYC, AMD EPYC 9755, Intel Xeon).", "r²SCAN single point, with a search for lower electronic states, in the DFT code, 2 runs (108 to 128 atoms): 33 to 144 s each on one H200.", "r²SCAN single point, with a search for lower electronic states, in the DFT code, 11 runs (108 to 129 atoms): 506 to 5,715 s each on 16 vCPUs (AMD EPYC, AMD EPYC 9755, Intel Xeon).", "PBEsol stresses of the perfect crystal, for its lattice, in the DFT code (1 atoms): 6 s on 16 vCPUs (AMD EPYC).", "PBEsol single point, with a search for lower electronic states, in the DFT code, 2 runs (108 atoms): 144 to 230 s each on 8 vCPUs (AMD EPYC, AMD EPYC 9755).", "RPBE stresses of the perfect crystal, for its lattice, in the DFT code (1 atoms): 5 s on 16 vCPUs (AMD EPYC).", "RPBE single point, with a search for lower electronic states, in the DFT code, 2 runs (108 atoms): 247 to 458 s each on 8 vCPUs (AMD EPYC, AMD EPYC 9755).", "PBEsol single point, with a search for lower electronic states, in the DFT code, 2 runs (128 atoms): 346 to 897 s each on 16 vCPUs (AMD EPYC).", "PBEsol single point, with a search for lower electronic states, in the DFT code (128 atoms): 25 s on one H200.", "RPBE single point, with a search for lower electronic states, in the DFT code, 2 runs (128 atoms): 710 to 755 s each on 16 vCPUs (Intel Xeon).", "RPBE single point, with a search for lower electronic states, in the DFT code (128 atoms): 21 s on one H200.", "r²SCAN relaxation, 5 runs (128 to 129 atoms): 249 to 899 s each on 16 vCPUs (AMD EPYC, Intel Xeon, Intel Xeon Platinum 8259CL).", "PBEsol single point, with a search for lower electronic states, in the DFT code, 2 runs (128 to 129 atoms): 27 to 32 s each on one H100.", "RPBE single point, with a search for lower electronic states, in the DFT code, 2 runs (128 to 129 atoms): 31 to 36 s each on one H100."]}